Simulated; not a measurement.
{"series": "Clusters of 4 atoms on bare TiC(100)", "what_changes": "the metal", "about": "These values are gathered from the members' own records, and the series may have further members that aren't given here. A pair of members is compared in the methods that have both. The methods disagree on it if two put it in opposite orders, each by more than any stated margin, and it's otherwise too close to tell if one is within that margin. Signs are counted likewise. A percentage is null where the mean size is within the margin. Agreement between methods doesn't show that they're right.", "quantities": [{"quantity": "heaped less flat, for the whole cluster (positive if flat is lower), in eV", "methods_and_checks": ["Slab DFT in our DFT code, on the lowest flat and heaped clusters that a search with learned potentials and DFT found. Each semilocal method relaxed those, and any hybrid's or VASP's values are single points. A positive binding is a gain. One that breaks or much stretches a bond of the slab counts as reacted, and is used only where no other was found, or where most clusters react. A cluster is heaped if an atom sits on top of others, or stands over 1.2 Å above one and clearly further from the slab, so an upright one counts. Any other is called flat, and can be tilted, puckered or even three-dimensional. Either may be a saddle. This method missed our own marks against measurements. In r²SCAN+rVV10, dimers' binding on metals had a median error of 47% (0.09 eV; always guessing the measured median gives 34%), too strong in 6 of 14, with the right sign in 10 of 11 changes over 0.1 eV. Lone atoms' binding, nearly all on metals, had a median error of 26% (0.53 eV; always guessing the measured median gives 15%), too strong in 21 of 26, with the right sign in 48 of 62 changes over 0.1 eV. Whether the flat cluster of six is the lower gave the observed wetting in 50 of 59 pairs, and wrongly said 'wets' in 9 and 'does not wet' in 0, while guessing that metals alone are wetted gets 50. No nitride, silica or passivated face was among these. The search can miss a form's lowest cluster, and the slab, its mesh or a sheet's cell can be too small. A search of twice the effort from another seed, on 25 random pairs whose surface mostly stays intact, ended over 0.1 eV lower for 8 of 129 structures and as much higher for 1 (by at most 1.2 eV, or 11% of that one's binding against free atoms). It found 6 forms that the first hadn't, and missed 3. With a denser mesh (and a metal one layer thicker) or a wider sheet, the binding per atom of 12 clusters of four against free atoms moved by at most 0.09 eV (2%). Heaped less flat moved by at most 0.11 eV (10% of its mean size), but for one case whose new search missed the lowest heap, by 2.0 eV."], "members": [{"member": "Ag", "r²SCAN+rVV10": -0.06, "RPBE": -0.41, "PBEsol": -0.05}, {"member": "Al", "r²SCAN+rVV10": 1.72, "RPBE": 1.31, "PBEsol": 1.6}, {"member": "Au", "r²SCAN+rVV10": -0.55, "RPBE": -0.84, "PBEsol": -0.43}, {"member": "Bi", "r²SCAN+rVV10": 1.18, "RPBE": 0.83, "PBEsol": 1.22}, {"member": "Co", "note": "A reacted structure lies 0.4 eV lower in r²SCAN+rVV10. Its own record lists doubts.", "r²SCAN+rVV10": 0.96, "RPBE": 0.9}, {"member": "Cu", "r²SCAN+rVV10": 0.51, "RPBE": 0.14, "PBEsol": 0.54}, {"member": "Fe", "r²SCAN+rVV10": 1.44}, {"member": "In", "r²SCAN+rVV10": 0.88, "RPBE": 0.55, "PBEsol": 0.78}, {"member": "Ir", "r²SCAN+rVV10": 1.0, "RPBE": 0.75, "PBEsol": 1.2}, {"member": "Mn", "r²SCAN+rVV10": 1.0, "RPBE": 0.98, "PBEsol": 1.75}, {"member": "Mo", "note": "Its own record lists doubts.", "r²SCAN+rVV10": 3.07, "RPBE": 2.62, "PBEsol": 3.02}, {"member": "Nb", "note": "Its own record lists doubts.", "r²SCAN+rVV10": 2.81, "PBEsol": 2.87}, {"member": "Ni", "r²SCAN+rVV10": 1.17, "RPBE": 0.88}, {"member": "Pd", "note": "Its own record lists doubts.", "r²SCAN+rVV10": 1.21, "RPBE": 0.91, "PBEsol": 1.13}, {"member": "Pt", "note": "Its own record lists doubts.", "r²SCAN+rVV10": 0.28, "RPBE": 0.08, "PBEsol": 0.23}, {"member": "Re", "r²SCAN+rVV10": 3.11, "PBEsol": 3.07}, {"member": "Rh", "note": "Its own record lists doubts.", "r²SCAN+rVV10": 1.33, "RPBE": 1.18, "PBEsol": 1.51}, {"member": "Sb", "r²SCAN+rVV10": 1.38, "RPBE": 1.06, "PBEsol": 1.39}, {"member": "Sn", "note": "Its own record lists doubts.", "r²SCAN+rVV10": 2.47, "RPBE": 2.01, "PBEsol": 2.32}, {"member": "Ti", "note": "A reacted structure lies 0.4 eV lower in r²SCAN+rVV10. Its own record lists doubts.", "r²SCAN+rVV10": 1.47, "RPBE": 1.2, "PBEsol": 1.54}, {"member": "W", "note": "Its own record lists doubts.", "r²SCAN+rVV10": 3.18, "RPBE": 2.66, "PBEsol": 3.14}, {"member": "Zn", "r²SCAN+rVV10": 0.53, "RPBE": 0.39, "PBEsol": 0.65}], "agreement": {"margin": 0.05, "RPBE against r²SCAN+rVV10": {"on_each_member's_sign": {"agree": 19, "disagree": 0}, "on_each_pair's_order": {"agree": 155, "disagree": 4, "too_close_to_tell": 12}, "mean_difference": -0.291, "mean_absolute_difference_as_percent_of_the_mean_size": 23.1, "mean_absolute_difference_in_changes_between_members_as_percent_of_their_mean_size": 14.5}, "PBEsol against r²SCAN+rVV10": {"on_each_member's_sign": {"agree": 18, "disagree": 0, "too_close_to_tell": 1}, "on_each_pair's_order": {"agree": 157, "disagree": 7, "too_close_to_tell": 7}, "mean_difference": 0.0505, "mean_absolute_difference_as_percent_of_the_mean_size": 8.0, "mean_absolute_difference_in_changes_between_members_as_percent_of_their_mean_size": 14.5}}}, {"quantity": "binding per atom, against lone adatoms, in eV", "methods_and_checks": ["Slab DFT in our DFT code, on the lowest flat and heaped clusters that a search with learned potentials and DFT found. Each semilocal method relaxed those, and any hybrid's or VASP's values are single points. A positive binding is a gain. One that breaks or much stretches a bond of the slab counts as reacted, and is used only where no other was found, or where most clusters react. A cluster is heaped if an atom sits on top of others, or stands over 1.2 Å above one and clearly further from the slab, so an upright one counts. Any other is called flat, and can be tilted, puckered or even three-dimensional. Either may be a saddle. This method missed our own marks against measurements. In r²SCAN+rVV10, dimers' binding on metals had a median error of 47% (0.09 eV; always guessing the measured median gives 34%), too strong in 6 of 14, with the right sign in 10 of 11 changes over 0.1 eV. Lone atoms' binding, nearly all on metals, had a median error of 26% (0.53 eV; always guessing the measured median gives 15%), too strong in 21 of 26, with the right sign in 48 of 62 changes over 0.1 eV. Whether the flat cluster of six is the lower gave the observed wetting in 50 of 59 pairs, and wrongly said 'wets' in 9 and 'does not wet' in 0, while guessing that metals alone are wetted gets 50. No nitride, silica or passivated face was among these. The search can miss a form's lowest cluster, and the slab, its mesh or a sheet's cell can be too small. A search of twice the effort from another seed, on 25 random pairs whose surface mostly stays intact, ended over 0.1 eV lower for 8 of 129 structures and as much higher for 1 (by at most 1.2 eV, or 11% of that one's binding against free atoms). It found 6 forms that the first hadn't, and missed 3. With a denser mesh (and a metal one layer thicker) or a wider sheet, the binding per atom of 12 clusters of four against free atoms moved by at most 0.09 eV (2%). Heaped less flat moved by at most 0.11 eV (10% of its mean size), but for one case whose new search missed the lowest heap, by 2.0 eV."], "members": [{"member": "Ag", "r²SCAN+rVV10": 0.54, "RPBE": 0.48, "PBEsol": 0.55}, {"member": "Al", "r²SCAN+rVV10": 0.89, "RPBE": 0.78, "PBEsol": 0.9}, {"member": "Au", "r²SCAN+rVV10": 0.66, "RPBE": 0.54, "PBEsol": 0.67}, {"member": "Bi", "r²SCAN+rVV10": 0.57, "RPBE": 0.53, "PBEsol": 0.57}, {"member": "Co", "note": "A reacted structure lies 0.4 eV lower in r²SCAN+rVV10. Its own record lists doubts.", "r²SCAN+rVV10": 0.88, "RPBE": 0.84}, {"member": "Cu", "r²SCAN+rVV10": 0.74, "RPBE": 0.61, "PBEsol": 0.75}, {"member": "Fe", "r²SCAN+rVV10": 0.8, "RPBE": 0.78}, {"member": "In", "r²SCAN+rVV10": 0.36, "RPBE": 0.22, "PBEsol": 0.41}, {"member": "Ir", "r²SCAN+rVV10": 0.94, "RPBE": 0.83, "PBEsol": 0.94}, {"member": "Mg", "note": "Its own record lists doubts.", "r²SCAN+rVV10": 0.48, "RPBE": 0.58, "PBEsol": 0.6}, {"member": "Mn", "r²SCAN+rVV10": 0.8, "RPBE": 0.87, "PBEsol": 1.06}, {"member": "Mo", "note": "Its own record lists doubts.", "r²SCAN+rVV10": 1.17, "RPBE": 1.14, "PBEsol": 1.23}, {"member": "Nb", "note": "Its own record lists doubts.", "r²SCAN+rVV10": 1.01, "RPBE": 0.96, "PBEsol": 1.09}, {"member": "Ni", "r²SCAN+rVV10": 0.69, "RPBE": 0.6}, {"member": "Pd", "note": "Its own record lists doubts.", "r²SCAN+rVV10": 0.39, "RPBE": 0.28, "PBEsol": 0.43}, {"member": "Pt", "note": "Its own record lists doubts.", "r²SCAN+rVV10": 0.52, "RPBE": 0.41, "PBEsol": 0.57}, {"member": "Re", "r²SCAN+rVV10": 1.46, "RPBE": 1.38, "PBEsol": 1.48}, {"member": "Rh", "note": "Its own record lists doubts.", "r²SCAN+rVV10": 0.58, "RPBE": 0.53, "PBEsol": 0.6}, {"member": "Ru", "note": "Its own record lists doubts.", "r²SCAN+rVV10": 0.96, "RPBE": 0.97, "PBEsol": 1.07}, {"member": "Sb", "r²SCAN+rVV10": 0.58, "RPBE": 0.54, "PBEsol": 0.57}, {"member": "Sn", "note": "Its own record lists doubts.", "r²SCAN+rVV10": 1.01, "RPBE": 0.89, "PBEsol": 0.97}, {"member": "Ta", "note": "Its own record lists doubts.", "r²SCAN+rVV10": 1.0, "RPBE": 0.96, "PBEsol": 1.07}, {"member": "Ti", "note": "A reacted structure lies 0.4 eV lower in r²SCAN+rVV10. Its own record lists doubts.", "r²SCAN+rVV10": 0.35, "RPBE": 0.49, "PBEsol": 0.55}, {"member": "W", "note": "Its own record lists doubts.", "r²SCAN+rVV10": 1.21, "RPBE": 1.16, "PBEsol": 1.25}, {"member": "Zn", "r²SCAN+rVV10": 0.84, "RPBE": 0.37, "PBEsol": 0.83}], "agreement": {"margin": 0.04, "RPBE against r²SCAN+rVV10": {"on_each_member's_sign": {"agree": 25, "disagree": 0}, "on_each_pair's_order": {"agree": 244, "disagree": 15, "too_close_to_tell": 41}, "mean_difference": -0.0676, "mean_absolute_difference_as_percent_of_the_mean_size": 12.0, "mean_absolute_difference_in_changes_between_members_as_percent_of_their_mean_size": 32.3}, "PBEsol against r²SCAN+rVV10": {"on_each_member's_sign": {"agree": 22, "disagree": 0}, "on_each_pair's_order": {"agree": 192, "disagree": 5, "too_close_to_tell": 34}, "mean_difference": 0.05, "mean_absolute_difference_as_percent_of_the_mean_size": 7.2, "mean_absolute_difference_in_changes_between_members_as_percent_of_their_mean_size": 21.0}}}, {"quantity": "energy per atom over the bulk metal, in eV", "methods_and_checks": ["Slab DFT in our DFT code, on the lowest flat and heaped clusters that a search with learned potentials and DFT found. Each semilocal method relaxed those, and any hybrid's or VASP's values are single points. A positive binding is a gain. One that breaks or much stretches a bond of the slab counts as reacted, and is used only where no other was found, or where most clusters react. A cluster is heaped if an atom sits on top of others, or stands over 1.2 Å above one and clearly further from the slab, so an upright one counts. Any other is called flat, and can be tilted, puckered or even three-dimensional. Either may be a saddle. This method missed our own marks against measurements. In r²SCAN+rVV10, dimers' binding on metals had a median error of 47% (0.09 eV; always guessing the measured median gives 34%), too strong in 6 of 14, with the right sign in 10 of 11 changes over 0.1 eV. Lone atoms' binding, nearly all on metals, had a median error of 26% (0.53 eV; always guessing the measured median gives 15%), too strong in 21 of 26, with the right sign in 48 of 62 changes over 0.1 eV. Whether the flat cluster of six is the lower gave the observed wetting in 50 of 59 pairs, and wrongly said 'wets' in 9 and 'does not wet' in 0, while guessing that metals alone are wetted gets 50. No nitride, silica or passivated face was among these. The search can miss a form's lowest cluster, and the slab, its mesh or a sheet's cell can be too small. A search of twice the effort from another seed, on 25 random pairs whose surface mostly stays intact, ended over 0.1 eV lower for 8 of 129 structures and as much higher for 1 (by at most 1.2 eV, or 11% of that one's binding against free atoms). It found 6 forms that the first hadn't, and missed 3. With a denser mesh (and a metal one layer thicker) or a wider sheet, the binding per atom of 12 clusters of four against free atoms moved by at most 0.09 eV (2%). Heaped less flat moved by at most 0.11 eV (10% of its mean size), but for one case whose new search missed the lowest heap, by 2.0 eV."], "members": [{"member": "Ag", "r²SCAN+rVV10": 0.81, "RPBE": 0.51, "PBEsol": 0.72}, {"member": "Al", "r²SCAN+rVV10": -0.02, "RPBE": 0.12, "PBEsol": 0.0}, {"member": "Au", "r²SCAN+rVV10": 0.72, "RPBE": 0.39, "PBEsol": 0.62}, {"member": "Co", "note": "A reacted structure lies 0.4 eV lower in r²SCAN+rVV10. Its own record lists doubts.", "r²SCAN+rVV10": 1.05, "RPBE": 0.94}, {"member": "Cu", "r²SCAN+rVV10": 0.78, "RPBE": 0.63, "PBEsol": 0.7}, {"member": "Fe", "r²SCAN+rVV10": 1.04, "RPBE": 0.9}, {"member": "Ir", "r²SCAN+rVV10": 1.57, "RPBE": 1.32, "PBEsol": 1.49}, {"member": "Mg", "note": "Its own record lists doubts.", "r²SCAN+rVV10": 0.17, "RPBE": 0.29, "PBEsol": 0.14}, {"member": "Mo", "note": "Its own record lists doubts.", "r²SCAN+rVV10": 1.51, "RPBE": 1.36, "PBEsol": 1.45}, {"member": "Nb", "note": "Its own record lists doubts.", "r²SCAN+rVV10": 1.21, "RPBE": 1.15, "PBEsol": 1.19}, {"member": "Ni", "r²SCAN+rVV10": 0.9, "RPBE": 0.71}, {"member": "Pd", "note": "Its own record lists doubts.", "r²SCAN+rVV10": 0.52, "RPBE": 0.26, "PBEsol": 0.43}, {"member": "Pt", "note": "Its own record lists doubts.", "r²SCAN+rVV10": 0.74, "RPBE": 0.48, "PBEsol": 0.7}, {"member": "Re", "r²SCAN+rVV10": 1.87, "RPBE": 1.68, "PBEsol": 1.8}, {"member": "Rh", "note": "Its own record lists doubts.", "r²SCAN+rVV10": 1.05, "RPBE": 0.82, "PBEsol": 1.01}, {"member": "Ru", "note": "Its own record lists doubts.", "r²SCAN+rVV10": 1.42, "RPBE": 1.25, "PBEsol": 1.44}, {"member": "Ta", "note": "Its own record lists doubts.", "r²SCAN+rVV10": 1.61, "RPBE": 1.5, "PBEsol": 1.51}, {"member": "Ti", "note": "A reacted structure lies 0.4 eV lower in r²SCAN+rVV10. Its own record lists doubts.", "r²SCAN+rVV10": 0.74, "RPBE": 0.76, "PBEsol": 0.73}, {"member": "W", "note": "Its own record lists doubts.", "r²SCAN+rVV10": 2.12, "RPBE": 1.91, "PBEsol": 1.98}, {"member": "Zn", "r²SCAN+rVV10": 0.43, "RPBE": 0.33, "PBEsol": 0.37}], "agreement": {"margin": 0.04, "RPBE against r²SCAN+rVV10": {"on_each_member's_sign": {"agree": 19, "disagree": 0, "too_close_to_tell": 1}, "on_each_pair's_order": {"agree": 173, "disagree": 3, "too_close_to_tell": 14}, "mean_difference": -0.147, "mean_absolute_difference_as_percent_of_the_mean_size": 17.2, "mean_absolute_difference_in_changes_between_members_as_percent_of_their_mean_size": 22.0}, "PBEsol against r²SCAN+rVV10": {"on_each_member's_sign": {"agree": 16, "disagree": 0, "too_close_to_tell": 1}, "on_each_pair's_order": {"agree": 125, "disagree": 0, "too_close_to_tell": 11}, "mean_difference": -0.0571, "mean_absolute_difference_as_percent_of_the_mean_size": 6.1, "mean_absolute_difference_in_changes_between_members_as_percent_of_their_mean_size": 7.2}}}]}